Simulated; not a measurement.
{"material": "MgNiBi", "structure_type": "space group F-43m", "space_group": "F-43m (216)", "method": "Plane-wave PAW DFT in our DFT code, on a perfect, fully ordered crystal. r²SCAN, PBEsol and RPBE each relaxed it at 0 K within its space group, and searched its primitive cell for a lower electronic or magnetic state. Each keeps its own lattice. The main method is r²SCAN, whose lattice and moments any further method takes, with no such search. Spin–orbit coupling is left out unless it's named. The values are thermal means at 295 K over the interpolated bands' Fermi surface, of both spins. ρλ is the resistivity times the mean free path if every state has the same path, and at equal specularity and reflection a lower one usually means that walls and grain boundaries cost less. Its mean is that of the mean conductivity. The ballistic conductance is per area of the named plane. Sheets are counted in the double-zone scheme where the space group sticks bands together. VASP's values are at 0 K, by linear tetrahedra on its own bands. A separate HSE06 run did search for a lower state, and the doubts give its result. These values have no lab check of their own.", "conventional_cell_by_method": {"r²SCAN": {"a_A": 6.2001}, "PBEsol": {"a_A": 6.1803}, "RPBE": {"a_A": 6.3455}}, "primitive_cell_in_r²SCAN": {"vectors_A": [[0.0, 3.1001, 3.1001], [3.1001, 0.0, 3.1001], [3.1001, 3.1001, 0.0]], "fractional_sites": [["Mg", 0.0, 0.0, 0.0], ["Ni", 0.25, 0.25, 0.25], ["Bi", 0.5, 0.5, 0.5]]}, "by_method": {"r²SCAN": {"rho_lambda_1e-16_ohm_m2": 11.2, "ballistic_conductance_1e15_S_m2": {"(001)": 0.669, "(110)": 0.656, "(111)": 0.683, "mean over all planes": 0.67}, "area_of_both_spins_per_A2": 27.3, "mean_speed_1e5_m_s": 7.4, "states_per_eV_and_atom": 0.473}, "PBEsol": {"rho_lambda_1e-16_ohm_m2": 11.3, "ballistic_conductance_1e15_S_m2": {"(001)": 0.663, "(110)": 0.653, "(111)": 0.678, "mean over all planes": 0.665}, "area_of_both_spins_per_A2": 27.1, "mean_speed_1e5_m_s": 7.31, "states_per_eV_and_atom": 0.477}, "RPBE": {"rho_lambda_1e-16_ohm_m2": 12.5, "ballistic_conductance_1e15_S_m2": {"(001)": 0.594, "(110)": 0.594, "(111)": 0.616, "mean over all planes": 0.602}, "area_of_both_spins_per_A2": 24.5, "mean_speed_1e5_m_s": 6.86, "states_per_eV_and_atom": 0.492}, "r²SCAN with spin–orbit coupling": {"rho_lambda_1e-16_ohm_m2": 12.7, "ballistic_conductance_1e15_S_m2": {"(001)": 0.562, "(110)": 0.583, "(111)": 0.617, "mean over all planes": 0.59}, "area_of_both_spins_per_A2": 24.1, "mean_speed_1e5_m_s": 6.67, "states_per_eV_and_atom": 0.457}, "LAK": {"rho_lambda_1e-16_ohm_m2": 11.2, "ballistic_conductance_1e15_S_m2": {"(001)": 0.667, "(110)": 0.655, "(111)": 0.684, "mean over all planes": 0.669}, "area_of_both_spins_per_A2": 27.3, "mean_speed_1e5_m_s": 7.34, "states_per_eV_and_atom": 0.477}, "TASK": {"rho_lambda_1e-16_ohm_m2": 11.2, "ballistic_conductance_1e15_S_m2": {"(001)": 0.668, "(110)": 0.658, "(111)": 0.685, "mean over all planes": 0.671}, "area_of_both_spins_per_A2": 27.4, "mean_speed_1e5_m_s": 7.47, "states_per_eV_and_atom": 0.47}, "HSE06": {"rho_lambda_1e-16_ohm_m2": 11.2, "ballistic_conductance_1e15_S_m2": {"(001)": 0.666, "(110)": 0.656, "(111)": 0.684, "mean over all planes": 0.669}, "area_of_both_spins_per_A2": 27.3, "mean_speed_1e5_m_s": 9.3, "states_per_eV_and_atom": 0.375}, "r²SCAN in VASP": {"rho_lambda_1e-16_ohm_m2": 11.2, "ballistic_conductance_1e15_S_m2": {"(001)": 0.668, "(110)": 0.658, "(111)": 0.682, "mean over all planes": 0.669}, "area_of_both_spins_per_A2": 27.3, "mean_speed_1e5_m_s": 7.37, "states_per_eV_and_atom": 0.475}}, "mean_rho_lambda": {"range_across_methods_as_percent_of_their_mean": 13.0, "over_copper's_in_the_same_functional": {"r²SCAN": 1.7, "PBEsol": 1.73, "RPBE": 1.8, "r²SCAN with spin–orbit coupling": 1.93, "LAK": 1.7, "TASK": 1.7, "HSE06": 1.7, "r²SCAN in VASP": 1.71}}, "sheets_in_r²SCAN_at_0_K_with_at_least_1_percent_of_the_area": [{"copies": 1, "form": "open", "percent_of_the_area": 55.0, "mean_speed_1e5_m_s": 6.77}, {"copies": 1, "form": "open", "percent_of_the_area": 39.0, "mean_speed_1e5_m_s": 8.48}, {"copies": 1, "form": "closed, around holes", "percent_of_the_area": 6.1, "mean_speed_1e5_m_s": 5.95}], "percent_of_the_projected_states_within_0.1_eV_of_the_Fermi_level_in_r²SCAN": {"Mg s": 2, "Mg p": 3, "Ni s": 3, "Ni p": 7, "Ni d": 41, "Bi s": 2, "Bi p": 41}, "notes_on_the_results": {"doubts": ["In HSE06 the program warned of a possible lower state, with a gap or unpaired spins, though true metals can get that warning too. A search of the primitive cell found none."]}, "run_times": ["r²SCAN relaxation of the crystal, with a search for lower electronic states, in our DFT code (3 atoms): 22 s on 32 vCPUs (AMD EPYC).", "PBEsol relaxation of the crystal, with a search for lower electronic states, in our DFT code (3 atoms): 14 s on 32 vCPUs (AMD EPYC).", "RPBE relaxation of the crystal, with a search for lower electronic states, in our DFT code (3 atoms): 37 s on 32 vCPUs (AMD EPYC 9755).", "r²SCAN Fermi surface, in our DFT code (3 atoms): 34 s on 16 vCPUs (Intel Xeon).", "PBEsol Fermi surface, in our DFT code (3 atoms): 14 s on 16 vCPUs (Intel Xeon).", "RPBE Fermi surface, in our DFT code (3 atoms): 12 s on 16 vCPUs (Intel Xeon).", "r²SCAN with spin–orbit coupling Fermi surface, in our DFT code (3 atoms): 19 s on 16 vCPUs (Intel Xeon 6975P-C).", "LAK Fermi surface, in our DFT code (3 atoms): 17 s on 16 vCPUs (Intel Xeon).", "TASK Fermi surface, in our DFT code (3 atoms): 12 s on 16 vCPUs (Intel Xeon).", "HSE06 Fermi surface, in our DFT code (3 atoms): 31 s on 16 vCPUs (Intel Xeon).", "HSE06 Fermi surface after a search for lower electronic states, in our DFT code (3 atoms): 87 s on 16 vCPUs (Intel Xeon)."]}